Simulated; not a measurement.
{"material": "P-3m1 CaZn₂As₂(0001) on Fm-3m HfO₂(111)", "family": "junctions of semiconductors and insulators", "design": {"substrate": "HfO2 Fm-3m", "film": "CaZn2As2", "fit": 1}, "method": "One abrupt interface between two stoichiometric slabs in vacuum, at 0 K, with the film strained to the substrate. Indices are on the axes of each space group's standard setting. Each crystal was relaxed beforehand in r²SCAN+rVV10 in VASP. The learned potential PET-MAD ranked its faces and endings, and with D3 chose the arrangement, and but for magnetic metals and some other magnets set the film's thinning and inner displacements and each slab's far face, which DFT holds as they are. r²SCAN+rVV10 in our DFT code (PAW, 480 eV, dipole correction) relaxed up to 6 Å on each side of the interface, and the same atoms of each slab alone, for up to three pairs of endings. The values are those of the pair with the highest work of separation less the cost of its two cuts, which is the potential's less what the bare slabs gain in DFT. Band edges are those of the unstrained bulk crystals in HSE06, plus any spin–orbit shift from r²SCAN in VASP, lined up by the atoms' potentials in each slab's middle, and followed to the interface along any field there.", "check_against_measurements": {"summary": "The valence offsets were compared with published measurements on 103 pairs, whatever face was measured, and the conduction offsets on 40, many of them derived from measured gaps. They were 0.91 and 0.93 eV off (root mean square). Half of the valence offsets were within 0.38 eV, but 19 missed by over 1 eV, and the worst by 3.9 eV. Sorted afterwards, those with a face that is said to be made neutral by a partly filled plane, or with a warning of a field, did no better than predicting no change, and those with a gap of over 6 eV were about 1.2 eV off. The work and the dipole are unchecked. About a fifth of the library was added after this comparison: most of its magnets, ordered alloys and semimetals, every crystal of over 24 atoms, and those with Pr, Nd or a noble gas.", "properties": {"valence offset": {"bar": "missed, with a mean error in a change of 0.92 eV, against a bar of 0.35 and 1.76 for predicting no change", "least_change_taken_as_resolved": "0.95 eV"}, "conduction offset": {"bar": "missed, with a mean error in a change of 0.70 eV, against a bar of 0.35 and 1.42 for predicting no change", "least_change_taken_as_resolved": "0.95 eV"}}}, "known_limit": "Our DFT code often warns that a k-mesh, which is shifted off Γ, lacks the crystal's symmetry. For 107 bulk crystals with that warning, the HSE06 gaps were within 0.1 eV of VASP's. Its effect on the slabs is untested.", "warnings": ["Nothing tests how far the two crystals would react in time, or whether this interface could be grown. Other faces, endings or oxygen contents can give very different values."], "substrate": {"formula": "HfO2", "space_group": "Fm-3m", "lattice_lengths_A": [5.038, 5.038, 5.038], "face": "(111)", "cells_in_the_ending": 1, "outer_planes_before_relaxing": "O, Hf at 0.7 Å, O at 1.5 Å, O at 2.9 Å", "on_the_relaxed_bare_face": "each element's outermost atom lies at a depth of 0.0 Å for O and 0.8 Å for Hf", "hse06_gap_eV": 5.43, "r2scan_rvv10_gap_without_spin_orbit_coupling_eV": 4.29, "spin_orbit_coupling_included": true, "bare_ionisation_energy_eV": 7.86, "bare_electron_affinity_eV": 2.43}, "film": {"formula": "CaZn2As2", "space_group": "P-3m1", "lattice_lengths_A": [4.134, 4.134, 6.963], "face": "(0001)", "cells_in_the_ending": 1, "outer_planes_before_relaxing": "Zn, As at 0.8 Å, Ca at 2.6 Å", "on_the_relaxed_bare_face": "each element's outermost atom lies at a depth of 0.0 Å for Zn, 0.4 Å for As and 2.3 Å for Ca", "note": "The lattice lengths are the unstrained crystal's, and the bare levels the strained film's.", "hse06_gap_eV": 1.21, "r2scan_rvv10_gap_without_spin_orbit_coupling_eV": 0.89, "spin_orbit_coupling_included": true, "bare_ionisation_energy_eV": 4.55, "bare_electron_affinity_eV": 3.33}, "fit": "3 cells of CaZn₂As₂(0001) on 4 of HfO₂(111), with [01-10] along [10-1], in 44.0 Å² and 144 atoms; the film is strained by −0.5% and −0.5% in the plane and +0.4% along its normal", "values": {"valence_offset_eV": 4.15, "conduction_offset_eV": -0.07, "work_of_separation_J_per_m2": 0.54, "shortest_distance_across_A": 2.04, "interface_dipole_eV": 0.83, "alignment": "between types I and II, as the two conduction edges are nearly level"}, "standard_errors": {}, "definitions": {"valence_offset_eV": "The film's valence edge less the substrate's.", "conduction_offset_eV": "The film's conduction edge less the substrate's.", "work_of_separation_J_per_m2": "The energy to part the interface into two relaxed slabs, with the film still strained.", "shortest_distance_across_A": "The shortest distance between an atom of the substrate and one of the film.", "interface_dipole_eV": "How far joining raises the film's levels against the substrate's, from where a common vacuum level puts them."}, "search": ["the learned potential PET-MAD, with D3's dispersion, relaxed 32 placings, and has a work of separation of 0.75 J/m² for this one", "HfO₂ ends, before relaxing and in one cell of its face, in O, Hf at 0.7 Å, O at 1.5 Å, O at 2.9 Å", "CaZn₂As₂ ends, before relaxing and in one cell of its face, in Zn, As at 0.8 Å, Ca at 2.6 Å"], "other_endings": [], "bonding": "shortest distance across 2.04 Å (Zn–O, the film's atom first); contacts within 1.17 times their covalent radii and 0.7 Å of both atoms' shortest: Zn–O 2.3 per nm² at 2.04 Å", "structure": {"cell_A": [[7.125, 0.0, 0.0], [-3.562, 6.17, 0.0], [0.0, 0.0, 60.48]], "symbols": "O Hf O O Hf O O Hf O O Hf O O Hf O O Hf O O Hf O O Hf O O Hf O O Hf O O Hf O O Hf O O Hf O O Hf O O Hf O O Hf O O Hf O O Hf O O Hf O O Hf O O Hf O O Hf O O Hf O O Hf O O Hf O O Hf O O Hf O O Hf O Zn As Ca As Zn Zn As Ca As Zn Zn As Ca As Zn Zn As Ca As Zn Zn As Ca As Zn Zn As Ca As Zn Zn As Ca As Zn Zn As Ca As Zn Zn As Ca As Zn Zn As Ca As Zn Zn As Ca As Zn Zn As Ca As Zn", "substrate_atoms": 84, "positions_from_the_learned_potential_A": [[0.0, 2.06, 6.7], [3.56, 6.16, 7.49], [1.78, 1.03, 8.23], [3.56, 6.17, 9.63], [1.78, 1.03, 10.37], [-0.0, 2.06, 11.1], [1.78, 1.03, 12.57], [0.0, 2.06, 13.29], [-0.0, 0.0, 14.02], [0.0, 2.06, 15.47], [-0.0, 0.0, 16.2], [1.78, 1.03, 16.93], [-0.0, 0.0, 18.38], [1.78, 1.03, 19.11], [0.0, 2.06, 19.84], [1.88, 0.98, 21.29], [-0.03, 2.11, 21.97], [0.1, 0.19, 22.78], [-0.08, 2.2, 24.38], [-0.03, 0.19, 24.84], [1.77, 1.03, 25.62], [-1.78, 5.14, 6.7], [5.34, 3.08, 7.49], [0.0, 4.11, 8.23], [5.34, 3.08, 9.63], [-0.01, 4.11, 10.37], [-1.78, 5.14, 11.1], [-0.0, 4.11, 12.57], [-1.78, 5.14, 13.29], [-1.78, 3.09, 14.02], [-1.78, 5.14, 15.47], [-1.78, 3.09, 16.2], [-0.0, 4.11, 16.93], [-1.78, 3.09, 18.38], [-0.0, 4.11, 19.11], [-1.78, 5.14, 19.84], [0.0, 4.19, 21.28], [-1.78, 5.14, 22.03], [-1.72, 3.08, 22.73], [-1.99, 5.0, 24.38], [5.16, 2.99, 24.92], [0.27, 4.37, 25.87], [3.56, 2.06, 6.7], [-0.0, 6.16, 7.49], [5.34, 1.03, 8.23], [0.0, 6.17, 9.63], [5.34, 1.03, 10.37], [3.56, 2.06, 11.1], [5.34, 1.03, 12.57], [3.56, 2.06, 13.29], [3.56, 0.0, 14.02], [3.56, 2.06, 15.47], [3.56, 0.0, 16.2], [5.34, 1.03, 16.93], [3.56, 0.0, 18.38], [5.34, 1.03, 19.11], [3.56, 2.06, 19.84], [5.26, 0.97, 21.35], [3.54, 2.07, 21.98], [-0.03, 6.01, 22.98], [3.54, 2.11, 24.07], [3.46, 0.02, 25.02], [5.24, 0.92, 25.61], [1.78, 5.14, 6.7], [1.78, 3.08, 7.49], [3.56, 4.11, 8.23], [1.78, 3.08, 9.63], [3.56, 4.11, 10.37], [1.78, 5.14, 11.1], [3.56, 4.11, 12.57], [1.78, 5.14, 13.29], [1.78, 3.09, 14.02], [1.78, 5.14, 15.47], [1.78, 3.09, 16.2], [3.56, 4.11, 16.93], [1.78, 3.09, 18.38], [3.56, 4.11, 19.11], [1.78, 5.14, 19.84], [3.54, 4.13, 21.4], [1.75, 5.12, 22.04], [1.66, 3.02, 22.75], [2.16, 4.98, 24.14], [1.79, 3.11, 24.93], [3.51, 3.49, 26.09], [2.65, 0.8, 53.78], [0.27, 4.91, 53.4], [5.03, 0.8, 51.46], [2.65, 0.8, 49.65], [0.27, 4.91, 48.88], [2.65, 0.8, 47.07], [0.27, 4.91, 46.29], [5.02, 0.8, 44.48], [2.65, 0.8, 42.67], [0.27, 4.91, 41.89], [2.65, 0.8, 40.08], [0.27, 4.91, 39.3], [5.02, 0.8, 37.49], [2.65, 0.8, 35.68], [0.27, 4.91, 34.9], [2.65, 0.8, 33.09], [0.27, 4.91, 32.35], [4.99, 0.82, 30.51], [2.71, 0.76, 28.66], [0.32, 4.8, 27.95], [-0.92, 2.86, 53.78], [0.27, 0.8, 53.4], [1.46, 2.86, 51.46], [-0.91, 2.85, 49.65], [0.27, 0.8, 48.88], [-0.92, 2.86, 47.07], [0.27, 0.8, 46.29], [1.46, 2.86, 44.48], [-0.91, 2.86, 42.67], [0.27, 0.8, 41.89], [-0.92, 2.86, 40.08], [0.27, 0.8, 39.3], [1.46, 2.86, 37.49], [-0.91, 2.86, 35.68], [0.27, 0.8, 34.9], [-0.92, 2.86, 33.09], [0.28, 0.8, 32.34], [1.46, 2.87, 30.46], [-0.96, 2.83, 28.63], [0.3, 0.8, 28.33], [2.65, 4.91, 53.78], [3.83, 2.85, 53.4], [-2.1, 4.92, 51.46], [2.65, 4.91, 49.65], [3.84, 2.85, 48.88], [2.65, 4.91, 47.07], [3.84, 2.86, 46.29], [-2.1, 4.91, 44.48], [2.65, 4.91, 42.67], [3.84, 2.85, 41.89], [2.65, 4.91, 40.08], [3.84, 2.86, 39.3], [-2.1, 4.91, 37.49], [2.65, 4.91, 35.68], [3.84, 2.85, 34.9], [2.65, 4.91, 33.09], [3.83, 2.86, 32.35], [-2.07, 4.88, 30.47], [2.62, 4.96, 28.81], [3.75, 2.92, 28.0]], "relaxed_positions_A": [[0.0, 2.06, 6.7], [3.56, 6.16, 7.49], [1.78, 1.03, 8.23], [3.56, 6.17, 9.63], [1.78, 1.03, 10.37], [-0.0, 2.06, 11.1], [1.78, 1.03, 12.57], [0.0, 2.06, 13.29], [0.0, 0.0, 14.02], [0.0, 2.06, 15.47], [0.0, 0.0, 16.2], [1.78, 1.03, 16.93], [0.0, 0.0, 18.38], [1.78, 1.03, 19.11], [0.0, 2.06, 19.84], [1.88, 0.99, 21.28], [-0.03, 2.1, 22.01], [0.06, 0.16, 22.74], [-0.08, 2.14, 24.31], [-0.04, 0.18, 24.85], [1.77, 1.03, 25.57], [-1.78, 5.14, 6.7], [5.34, 3.08, 7.49], [0.0, 4.11, 8.23], [5.34, 3.08, 9.63], [-0.01, 4.11, 10.37], [-1.78, 5.14, 11.1], [0.0, 4.11, 12.57], [-1.78, 5.14, 13.29], [-1.78, 3.09, 14.02], [-1.78, 5.14, 15.47], [-1.78, 3.09, 16.2], [0.0, 4.11, 16.93], [-1.78, 3.09, 18.38], [0.0, 4.11, 19.11], [-1.78, 5.14, 19.84], [0.01, 4.19, 21.26], [-1.78, 5.14, 22.08], [-1.71, 3.09, 22.71], [-2.03, 5.0, 24.3], [5.2, 3.03, 24.98], [0.15, 4.29, 25.72], [3.56, 2.06, 6.7], [-0.0, 6.16, 7.49], [5.34, 1.03, 8.23], [0.0, 6.17, 9.63], [5.34, 1.03, 10.37], [3.56, 2.06, 11.1], [5.34, 1.03, 12.57], [3.56, 2.06, 13.29], [3.56, 0.0, 14.02], [3.56, 2.06, 15.47], [3.56, 0.0, 16.2], [5.34, 1.03, 16.93], [3.56, 0.0, 18.38], [5.34, 1.03, 19.11], [3.56, 2.06, 19.84], [5.25, 0.97, 21.33], [3.54, 2.06, 22.01], [-0.03, 6.03, 22.98], [3.57, 2.14, 24.06], [3.47, 0.02, 25.04], [5.23, 0.92, 25.6], [1.78, 5.14, 6.7], [1.78, 3.08, 7.49], [3.56, 4.11, 8.23], [1.78, 3.08, 9.63], [3.56, 4.11, 10.37], [1.78, 5.14, 11.1], [3.56, 4.11, 12.57], [1.78, 5.14, 13.29], [1.78, 3.09, 14.02], [1.78, 5.14, 15.47], [1.78, 3.09, 16.2], [3.56, 4.11, 16.93], [1.78, 3.09, 18.38], [3.56, 4.11, 19.11], [1.78, 5.14, 19.84], [3.53, 4.11, 21.38], [1.76, 5.12, 22.06], [1.66, 3.02, 22.75], [2.14, 4.98, 24.14], [1.79, 3.1, 24.93], [3.51, 3.53, 26.06], [2.66, 0.83, 53.78], [0.29, 4.94, 53.4], [5.04, 0.84, 51.46], [2.67, 0.83, 49.65], [0.29, 4.94, 48.88], [2.66, 0.83, 47.07], [0.29, 4.95, 46.29], [5.04, 0.83, 44.48], [2.67, 0.83, 42.67], [0.29, 4.94, 41.89], [2.66, 0.83, 40.08], [0.29, 4.95, 39.3], [5.04, 0.83, 37.49], [2.67, 0.83, 35.68], [0.29, 4.94, 34.9], [2.66, 0.83, 33.09], [0.29, 4.94, 32.32], [5.01, 0.86, 30.54], [2.72, 0.8, 28.6], [0.3, 4.87, 28.05], [-0.9, 2.89, 53.78], [0.29, 0.83, 53.4], [1.48, 2.89, 51.46], [-0.9, 2.89, 49.65], [0.29, 0.83, 48.88], [-0.9, 2.89, 47.07], [0.29, 0.83, 46.29], [1.48, 2.89, 44.48], [-0.9, 2.89, 42.67], [0.29, 0.83, 41.89], [-0.9, 2.89, 40.08], [0.29, 0.83, 39.3], [1.48, 2.89, 37.49], [-0.9, 2.89, 35.68], [0.29, 0.83, 34.9], [-0.9, 2.89, 33.09], [0.29, 0.84, 32.31], [1.49, 2.9, 30.49], [-0.95, 2.86, 28.52], [0.33, 0.84, 28.28], [2.66, 4.95, 53.78], [3.85, 2.89, 53.4], [-2.08, 4.95, 51.46], [2.67, 4.95, 49.65], [3.85, 2.89, 48.88], [2.66, 4.95, 47.07], [3.85, 2.89, 46.29], [-2.08, 4.95, 44.48], [2.67, 4.95, 42.67], [3.85, 2.89, 41.89], [2.66, 4.95, 40.08], [3.85, 2.89, 39.3], [-2.08, 4.95, 37.49], [2.67, 4.95, 35.68], [3.85, 2.89, 34.9], [2.66, 4.95, 33.09], [3.85, 2.9, 32.32], [-2.07, 4.92, 30.5], [2.64, 5.01, 28.71], [3.76, 2.96, 28.0]], "largest_force_eV_per_A": 0.046}, "run_times": ["structure search with the learned potential PET-MAD and D3 (144 atoms): 311 s on 16 vCPUs (AMD EPYC).", "r²SCAN+rVV10 potentials and edges of a bulk crystal in our DFT code, 2 runs (3 to 5 atoms): 7 to 8 s each on 16 vCPUs (Intel Xeon).", "HSE06 band edges of a bulk crystal in our DFT code, 2 runs (3 to 5 atoms): 8 to 12 s each on 16 vCPUs (Intel Xeon).", "r²SCAN+rVV10 relaxation of a slab in our DFT code, 3 runs (60 to 144 atoms): 78 to 2,073 s each on 16 vCPUs (AMD EPYC, Intel Xeon).", "r²SCAN+rVV10 single point of a slab in our DFT code, 3 runs (60 to 144 atoms): 76 to 438 s each on 16 vCPUs (AMD EPYC)."]}